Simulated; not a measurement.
{"property": "cleavage with guests", "host": "Al", "host_structure": "fcc", "plane": "(1 1 1)", "guest": "Be on Al sites", "coverage": "3.63 per nm², which is 1 in 4 of the plane's own cells", "series": ["The cleavage of fcc Al on (1 1 1), with guests on Al sites, 1 in 4 cells", "The cleavage of fcc Al on (1 1 1), with Be on Al sites"], "definition": "The guests lie in an ordered sheet at the cut. The work of separation is the energy to part the crystal at a cut, per unit area, and so is the sum of the two new faces' energies. The rigid one moves the two sides apart with no atom relaxed, and the traction is its slope with the opening. The relaxed work's change for each guest is the guest's energy on the new face less that in the crystal, which is the segregation energy in Rice and Wang's theory of embrittlement. A negative one weakens the crystal. The number of guests is fixed, as in a fast fracture, and every cell is neutral. The relaxed work takes them from their lowest form in the crystal to their lowest on a face, and the rigid one parts the crystal as it has relaxed around them. The rigid values are those of one cut. The cut one layer further along, or one that leaves the guests on the other half, can be weaker. Other defects of the same atoms in the crystal, such as an interstitial guest beside a vacancy, weren't searched, and may be lower. The z axis is the plane's normal, so a slab's upper face is (1 1 1).", "method": "r²SCAN in VASP 6.6.1 (a patched build), on 28 sites that are 16.1 Å thick, in a cell of 5.64 × 5.64 Å at 60°, with about 12.5 Å of vacuum once they're apart. The learned potential PET-MAD ranked the plane's cuts, of which r²SCAN's lowest was taken, and searched the clean faces for a reconstruction in this cell. It then relaxed the guest from the faces' outermost Al sites, and from each sort of Al site in the crystal, in 22 relaxations. r²SCAN relaxed the lowest forms, and every value and structure here is DFT's. In the crystal the plane's lattice and the cell's lean were held, and its height relaxed on the coarser mesh, so the traction at no opening isn't quite zero. The guest was given no moment of its own in its relaxations. Proposed forms in which a layer peels off, or a whole dense plane of a clean face slides onto other sites, were left out, since in a metastable crystal they begin another phase. The slab's middle, with 4 of its atoms, was held as in the crystal. The rest was relaxed on 48 k-points, and the energy is on 121 k-points, with Methfessel–Paxton smearing of 0.4 eV and, where its faces differ, a dipole correction. A relaxation had that only if the slab has a gap and its two vacuum levels differ by over 1 eV. The closed cell has the same points in the plane, and its cut was opened by lengthening its third vector, with fewer points along that as it opens, which can move the curve's tail by up to 3% of the work. All values are from plane waves to 600 eV and the PAW datasets Al and Be. Stresses were corrected for the basis's Pulay stress. The clean cells were run without spin. PBEsol, RPBE and r²SCAN+rVV10 repeated the key energies, and the traction at r²SCAN's peak, as single points on its structures, strained to their own lattices, but for r²SCAN+rVV10, which is on r²SCAN's. The other functionals had the starting moments of r²SCAN's magnetic states, and tried no others. Bader's charges are from critic2. Neighbours are listed out to 3.44 Å, or to 1.22 times the nearest one's distance if that is more, and gaps are those on the k-mesh. There is no spin–orbit coupling, zero-point motion or temperature.", "known_errors": "On the cases calculated so far, the main method missed its check against published measurements, most of them taken from abstracts or at second hand: against solutes' measured enthalpies of segregation to elements' surfaces, the sign was right in 63 of 69. The size was off by 85% (0.33 eV) at the median of 30, and typically 1.7 times the measured one, and the order was right in 87% of the pairs whose measurements differ by over 30%. In a few tests, a finer k-mesh, a thicker slab or single points in a second code, our DFT code, moved a guest's change in the relaxed work by about 0.01 eV, or under 1% of its cell's work. A harder search of 9 random cases moved none by over 0.01 eV. Those forms are included, but a face, or a guest on a site, may have a lower one too. The changes in the rigid work and the traction depend far more on the guest's form, and on how it lies to the cut: with N in AlN, two equally low forms give the first as 0.0 and −1.0 eV. ", "change_in_the_relaxed_work_eV_per_guest": {"r2SCAN": 0.17, "PBEsol": 0.17, "RPBE": 0.18, "r2SCAN+rVV10": 0.17}, "agreement_on_that_change": "The methods agree on the sign. They span 0.01 eV, or 6% of their mean size.", "change_in_the_relaxed_work_percent": {"r2SCAN": 5.4, "PBEsol": 5.1, "RPBE": 6.7, "r2SCAN+rVV10": 4.4}, "change_in_the_rigid_work_eV_per_guest": {"r2SCAN": 0.27, "PBEsol": 0.27, "RPBE": 0.28, "r2SCAN+rVV10": 0.26}, "change_in_the_peak_traction_percent": {"r2SCAN": 9.4, "PBEsol": 11.6, "RPBE": 12.6, "r2SCAN+rVV10": 9.0}, "agreement_on_the_traction's_change": "The methods agree on the sign. They span 3.6 percentage points, or 34% of their mean size.", "relaxed_work_of_separation_J_per_m2": {"with_guests": {"r2SCAN": 1.991, "PBEsol": 2.05, "RPBE": 1.616, "r2SCAN+rVV10": 2.3}, "clean": {"r2SCAN": 1.89, "PBEsol": 1.954, "RPBE": 1.514, "r2SCAN+rVV10": 2.2}}, "peak_traction_GPa": {"with_guests": {"r2SCAN": 14.9, "PBEsol": 13.6, "RPBE": 12.2, "r2SCAN+rVV10": 15.3}, "clean": {"r2SCAN": 13.6, "PBEsol": 12.1, "RPBE": 10.8, "r2SCAN+rVV10": 14.0}}, "cut": {"bonds_broken_in_the_cell": "12 Al–Al of 2.82 Å", "outermost_atoms": "4 Al on both faces", "gap_between_its_atomic_planes_ang": 2.3}, "perfect_crystal_r2SCAN": {"space_group": "Fm-3m (225)", "conventional_cell_to_which_the_indices_refer": {"a_ang": 3.988}, "atoms": [{"element": "Al", "neighbours_ang": "12 Al at 2.820", "bader_charge_e": 0.0}]}, "guest_in_the_crystal_r2SCAN": {"distance_from_the_cut's_middle_ang": 1.11, "neighbours_ang": "6 Al at 2.736, 6 Al at 2.820", "bader_charge_e": 0.37, "expansion_along_the_normal_ang": -0.14, "starts_on_the_coarser_mesh": [{"start": "one of the search's", "ended": "as the one given"}], "structure": {"cell_ang": [[5.64, 0.0, 0.0], [2.82, 4.884, 0.0], [-2.82, -1.628, 15.974]], "atoms_ang": ["Al 1.410 0.814 1.131", "Al 2.824 1.630 3.396", "Al 4.230 2.442 5.701", "Al 5.641 3.257 7.997", "Al 7.050 4.070 10.313", "Al 8.480 4.896 12.617", "Al 2.840 3.245 1.074", "Al 4.230 4.066 3.396", "Al 5.641 4.884 5.694", "Al 7.050 5.697 7.997", "Al 8.464 6.511 10.296", "Al 9.870 7.304 12.617", "Al 11.280 8.141 14.833", "Al 4.230 0.837 1.074", "Al 5.637 1.630 3.396", "Al 7.050 2.444 5.694", "Al 8.459 3.257 7.997", "Al 9.870 4.074 10.296", "Al 11.260 4.896 12.617", "Al 12.690 5.699 14.833", "Al 5.620 3.245 1.074", "Al 7.050 4.070 3.379", "Al 8.459 4.884 5.694", "Al 9.870 5.699 7.991", "Al 11.277 6.511 10.296", "Al 12.690 7.327 12.561", "Al 14.100 8.141 14.833", "Be 9.870 5.699 14.833"]}}, "guest_on_a_face_r2SCAN": {"face": "upper", "height_over_the_host's_outermost_atom_ang": -0.27, "neighbours_ang": "3 Al at 2.589, 6 Al at 2.833", "bader_charge_e": 0.18, "work_function_eV": {"upper_face": 4.11, "lower_face": 4.07}, "starts_on_the_coarser_mesh": [{"start": "one of the search's", "ended": "as the one given"}], "structure": {"cell_ang": [[5.64, 0.0, 0.0], [2.82, 4.884, 0.0], [0.0, 0.0, 26.3]], "atoms_ang": ["Al 1.408 0.811 6.196", "Al 2.818 1.625 8.529", "Al 4.228 2.439 10.836", "Al 5.638 3.253 13.158", "Al 7.048 4.067 15.484", "Al 8.466 4.885 17.791", "Al 2.819 3.253 6.195", "Al 4.228 4.067 8.529", "Al 5.638 4.882 10.838", "Al 7.048 5.695 13.158", "Al 8.462 6.507 15.481", "Al 9.868 7.315 17.791", "Al 11.282 8.135 20.079", "Al 4.228 0.811 6.195", "Al 5.638 1.625 8.529", "Al 7.048 2.438 10.838", "Al 8.458 3.253 13.158", "Al 9.868 4.072 15.481", "Al 11.271 4.885 17.791", "Al 12.688 5.700 20.079", "Al 5.638 3.253 6.195", "Al 7.048 4.067 8.528", "Al 8.459 4.882 10.838", "Al 9.868 5.695 13.158", "Al 11.274 6.507 15.481", "Al 12.688 7.323 17.748", "Al 14.095 8.135 20.079", "Be 9.868 5.695 19.810"]}}, "clean_slab_r2SCAN": {"work_function_eV": 4.08, "largest_move_from_the_crystal's_sites_ang": 0.04}, "rigid_opening_with_guests_r2SCAN": {"columns": ["opening_ang", "energy_J_per_m2", "traction_GPa"], "rows": ["0 | 0.0 | 0.05", "0.25 | 0.176 | 11.9", "0.45 | 0.451 | 14.8", "0.51 | 0.54 | 14.9", "0.65 | 0.746 | 14.3", "0.9 | 1.074 | 11.6", "1.4 | 1.519 | 6.41", "2.2 | 1.846 | 2.49", "apart | 2.049 | –"]}, "rigid_opening_clean_r2SCAN": {"columns": ["opening_ang", "energy_J_per_m2", "traction_GPa"], "rows": ["0 | 0.0 | 0.33", "0.25 | 0.172 | 11.3", "0.45 | 0.427 | 13.6", "0.65 | 0.695 | 12.9", "0.9 | 0.986 | 10.3", "1.4 | 1.387 | 5.84", "2.2 | 1.692 | 2.41", "apart | 1.893 | –"]}, "run_times": ["r²SCAN relaxation of the crystal, in VASP (1 atoms): 97 s on 16 vCPUs (AMD EPYC).", "a search of cuts and their faces on the learned potential PET-MAD (7 atoms): 77 s on 16 vCPUs (AMD EPYC).", "r²SCAN relaxation of a slab, in VASP (7 atoms): 46 s on 16 vCPUs (AMD EPYC).", "r²SCAN relaxation of a slab, from a shake, in VASP (7 atoms): 198 s on 16 vCPUs (AMD EPYC).", "a search of faces in a wider cell on the learned potential PET-MAD (28 atoms): 206 s on 16 vCPUs (AMD EPYC).", "r²SCAN relaxation of a slab, in VASP, 2 runs (28 atoms): 111 to 228 s each on 32 vCPUs (AMD EPYC).", "r²SCAN relaxation of a slab, from a shake, in VASP (28 atoms): 769 s on 32 vCPUs (AMD EPYC).", "a search of a guest's sites on the learned potential PET-MAD (28 atoms): 98 s on 16 vCPUs (AMD EPYC).", "r²SCAN single point of the closed cell, in VASP, 3 runs (28 atoms): 97 to 346 s each on 32 vCPUs (AMD EPYC, Intel Xeon).", "r²SCAN single point of a slab, in VASP, 4 runs (28 atoms): 180 to 292 s each on 32 vCPUs (AMD EPYC).", "r²SCAN single point of a partly opened cut, in VASP, 13 runs (28 atoms): 140 to 482 s each on 32 vCPUs (AMD EPYC, Intel Xeon).", "PBEsol relaxation of the crystal, in VASP (1 atoms): 20 s on 16 vCPUs (AMD EPYC).", "PBEsol single point of the closed cell, in VASP, 2 runs (28 atoms): 93 to 165 s each on 32 vCPUs (AMD EPYC).", "PBEsol single point of a slab, in VASP, 4 runs (28 atoms): 60 to 111 s each on 32 vCPUs (AMD EPYC, Intel Xeon).", "PBEsol single point of a partly opened cut, in VASP, 2 runs (28 atoms): 88 to 100 s each on 32 vCPUs (AMD EPYC).", "RPBE relaxation of the crystal, in VASP (1 atoms): 23 s on 16 vCPUs (AMD EPYC).", "RPBE single point of the closed cell, in VASP, 2 runs (28 atoms): 72 to 101 s each on 32 vCPUs (AMD EPYC, Intel Xeon).", "RPBE single point of a slab, in VASP, 4 runs (28 atoms): 60 to 105 s each on 32 vCPUs (AMD EPYC).", "RPBE single point of a partly opened cut, in VASP, 2 runs (28 atoms): 77 to 137 s each on 32 vCPUs (AMD EPYC, Intel Xeon).", "r²SCAN+rVV10 single point of the closed cell, in VASP, 2 runs (28 atoms): 144 to 220 s each on 32 vCPUs (AMD EPYC, Intel Xeon).", "r²SCAN+rVV10 single point of a slab, in VASP, 4 runs (28 atoms): 183 to 290 s each on 32 vCPUs (AMD EPYC).", "r²SCAN+rVV10 single point of a partly opened cut, in VASP, 2 runs (28 atoms): 382 to 414 s each on 32 vCPUs (AMD EPYC).", "r²SCAN relaxation of the crystal with its guest, in VASP (28 atoms): 175 s on 32 vCPUs (AMD EPYC)."]}